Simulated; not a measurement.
{"material": "Fm-3m RbF(100) on R-3m Bi₂Te₃(0001)", "family": "junctions of semiconductors and insulators", "design": {"substrate": "Bi2Te3", "film": "RbF", "fit": 1}, "method": "One abrupt interface between two stoichiometric slabs in vacuum, at 0 K, with the film strained to the substrate. Indices are on the axes of each space group's standard setting. Each crystal was relaxed beforehand in r²SCAN+rVV10 in VASP. The learned potential PET-MAD ranked its faces and endings, and with D3 chose the arrangement, and but for magnetic metals and some other magnets set the film's thinning and inner displacements and each slab's far face, which DFT holds as they are. r²SCAN+rVV10 in our DFT code (PAW, 480 eV, dipole correction) relaxed up to 6 Å on each side of the interface, and the same atoms of each slab alone, for up to three pairs of endings. The values are those of the pair with the highest work of separation less the cost of its two cuts, which is the potential's less what the bare slabs gain in DFT. Band edges are those of the unstrained bulk crystals in HSE06, plus any spin–orbit shift, lined up by the atoms' potentials in each slab's middle, and followed to the interface along any field there. The spin–orbit shifts of Bi₂Te₃ are HSE06's own, on that build. They're how far the whole zone's edges move, against the mean potential, when the coupling is turned on. The spin–orbit shifts of RbF are from r²SCAN in VASP.", "check_against_measurements": {"summary": "The valence offsets were compared with published measurements on 103 pairs, whatever face was measured, and the conduction offsets on 40, many of them derived from measured gaps. They were 0.91 and 0.93 eV off (root mean square). Half of the valence offsets were within 0.38 eV, but 19 missed by over 1 eV, and the worst by 3.9 eV. Sorted afterwards, those with a face that is said to be made neutral by a partly filled plane, or with a warning of a field, did no better than predicting no change, and those with a gap of over 6 eV were about 1.2 eV off. The work and the dipole are unchecked. About a fifth of the library was added after this comparison: most of its magnets, ordered alloys and semimetals, every crystal of over 24 atoms, and those with Pr, Nd or a noble gas.", "properties": {"valence offset": {"bar": "missed, with a mean error in a change of 0.92 eV, against a bar of 0.35 and 1.76 for predicting no change", "least_change_taken_as_resolved": "0.95 eV"}, "conduction offset": {"bar": "missed, with a mean error in a change of 0.70 eV, against a bar of 0.35 and 1.42 for predicting no change", "least_change_taken_as_resolved": "0.95 eV"}}}, "known_limit": "Our DFT code often warns that a k-mesh, which is shifted off Γ, lacks the crystal's symmetry. For 107 bulk crystals with that warning, the HSE06 gaps were within 0.1 eV of VASP's. Its effect on the slabs is untested.", "warnings": ["Nothing tests how far the two crystals would react in time, or whether this interface could be grown. Other faces, endings or oxygen contents can give very different values."], "caution": "Some of these results are doubtful; see the notes after them.", "substrate": {"formula": "Bi2Te3", "space_group": "R-3m", "lattice_lengths_A": [4.393, 4.393, 31.582], "face": "(0001)", "cells_in_the_ending": 1, "outer_planes_before_relaxing": "Te, Bi at 1.7 Å", "on_the_relaxed_bare_face": "each element's outermost atom lies at a depth of 0.0 Å for Te and 1.7 Å for Bi", "hse06_gap_eV": 0.08, "r2scan_rvv10_gap_without_spin_orbit_coupling_eV": 0.72, "spin_orbit_coupling_included": true, "bare_ionisation_energy_eV": 5.29, "bare_electron_affinity_eV": 5.21}, "film": {"formula": "RbF", "space_group": "Fm-3m", "lattice_lengths_A": [5.588, 5.588, 5.588], "face": "(100)", "cells_in_the_ending": 1, "outer_planes_before_relaxing": "RbF, RbF at 2.8 Å", "on_the_relaxed_bare_face": "each element's outermost atom lies at a depth of 0.0 Å for Rb and 0.1 Å for F", "note": "The lattice lengths are the unstrained crystal's, and the bare levels the strained film's.", "hse06_gap_eV": 7.74, "r2scan_rvv10_gap_without_spin_orbit_coupling_eV": 6.35, "spin_orbit_coupling_included": true, "bare_ionisation_energy_eV": 7.13, "bare_electron_affinity_eV": -0.61}, "fit": "8 cells of RbF(100) on 7 of Bi₂Te₃(0001), with [01-1] along [10-10], in 117.0 Å² and 217 atoms; the film is strained by −2.7% and −3.7% in the plane and +1.6% along its normal", "values": {"valence_offset_eV": -2.08, "conduction_offset_eV": 5.58, "work_of_separation_J_per_m2": 0.2, "shortest_distance_across_A": 3.45, "interface_dipole_eV": -0.24, "alignment": "straddling (type I), with the lower conduction edge in Bi₂Te₃ and the higher valence edge in Bi₂Te₃"}, "standard_errors": {}, "definitions": {"valence_offset_eV": "The film's valence edge less the substrate's.", "conduction_offset_eV": "The film's conduction edge less the substrate's.", "work_of_separation_J_per_m2": "The energy to part the interface into two relaxed slabs, with the film still strained.", "shortest_distance_across_A": "The shortest distance between an atom of the substrate and one of the film.", "interface_dipole_eV": "How far joining raises the film's levels against the substrate's, from where a common vacuum level puts them."}, "search": ["the learned potential PET-MAD, with D3's dispersion, relaxed 32 placings, and has a work of separation of 0.27 J/m² for this one", "Bi₂Te₃ ends, before relaxing and in one cell of its face, in Te, Bi at 1.7 Å", "RbF ends, before relaxing and in one cell of its face, in RbF, RbF at 2.8 Å"], "other_endings": [], "bonding": "shortest distance across 3.45 Å (F–Te, the film's atom first); contacts within 1.17 times their covalent radii and 0.7 Å of both atoms' shortest: Rb–Te 9.4 per nm² at 3.85–4.11 Å", "structure": {"cell_A": [[0.0, 7.609, 0.0], [-15.376, -3.805, 0.0], [0.0, 0.0, 64.0]], "symbols": "Te Bi Te Bi Te Te Bi Te Bi Te Te Bi Te Bi Te Te Bi Te Bi Te Te Bi Te Bi Te Te Bi Te Bi Te Te Bi Te Bi Te Te Bi Te Bi Te Te Bi Te Bi Te Te Bi Te Bi Te Te Bi Te Bi Te Te Bi Te Bi Te Te Bi Te Bi Te Te Bi Te Bi Te Te Bi Te Bi Te Te Bi Te Bi Te Te Bi Te Bi Te Te Bi Te Bi Te Te Bi Te Bi Te Te Bi Te Bi Te Te Bi Te Bi Te Rb F Rb F Rb F Rb F Rb F Rb F Rb F Rb F Rb F Rb F Rb F Rb F Rb F Rb F Rb F Rb F Rb F Rb F Rb F Rb F Rb F Rb F Rb F Rb F Rb F Rb F Rb F Rb F Rb F Rb F Rb F Rb F Rb F Rb F Rb F Rb F Rb F Rb F Rb F Rb F Rb F Rb F Rb F Rb F Rb F Rb F Rb F Rb F Rb F Rb F Rb F Rb F Rb F Rb F Rb F Rb F", "substrate_atoms": 105, "positions_from_the_learned_potential_A": [[-13.17, 0.0, 7.47], [-10.98, 1.27, 9.18], [-13.18, 2.54, 11.24], [-13.18, 0.0, 13.28], [-10.98, 1.27, 15.0], [-13.18, 2.54, 18.01], [-10.98, 3.8, 19.73], [-10.98, 1.27, 21.77], [-13.18, 2.54, 23.8], [-10.98, 3.8, 25.52], [-10.98, 1.27, 28.54], [-13.18, 2.54, 30.26], [-13.19, -0.0, 32.3], [-11.01, 1.26, 34.34], [-13.18, 2.53, 36.04], [-8.78, 0.0, 7.47], [-6.58, 1.27, 9.18], [-8.78, 2.54, 11.24], [-8.79, 0.0, 13.28], [-6.59, 1.27, 15.0], [-8.79, 2.54, 18.01], [-6.59, 3.8, 19.73], [-6.59, 1.27, 21.77], [-8.79, 2.54, 23.8], [-6.59, 3.8, 25.52], [-6.59, 1.27, 28.54], [-8.79, 2.54, 30.26], [-8.79, -0.01, 32.29], [-6.6, 1.26, 34.35], [-8.8, 2.53, 36.03], [-10.98, 3.81, 7.47], [-8.78, 5.08, 9.18], [-10.98, -1.26, 11.24], [-10.98, 3.8, 13.28], [-8.79, 5.07, 15.0], [-10.98, -1.27, 18.01], [-8.79, -0.0, 19.73], [-8.79, 5.07, 21.77], [-10.98, -1.27, 23.8], [-8.79, -0.0, 25.52], [-8.79, 5.07, 28.54], [-10.98, -1.27, 30.26], [-10.98, 3.8, 32.3], [-8.78, 5.08, 34.34], [-10.99, -1.27, 36.06], [-4.39, 0.0, 7.47], [-2.19, 1.27, 9.18], [-4.39, 2.54, 11.24], [-4.39, 0.0, 13.28], [-2.2, 1.27, 15.0], [-4.39, 2.54, 18.01], [-2.2, 3.8, 19.73], [-2.2, 1.27, 21.77], [-4.39, 2.54, 23.8], [-2.2, 3.8, 25.52], [-2.2, 1.27, 28.54], [-4.39, 2.54, 30.26], [-4.39, -0.01, 32.29], [-2.2, 1.26, 34.35], [-4.4, 2.53, 36.03], [-6.58, 3.81, 7.47], [-4.39, 5.08, 9.18], [-6.59, -1.26, 11.24], [-6.59, 3.8, 13.28], [-4.39, 5.07, 15.0], [-6.59, -1.27, 18.01], [-4.39, -0.0, 19.73], [-4.39, 5.07, 21.77], [-6.59, -1.27, 23.8], [-4.39, -0.0, 25.52], [-4.39, 5.07, 28.54], [-6.59, -1.27, 30.26], [-6.59, 3.8, 32.31], [-4.4, 5.08, 34.35], [-6.59, -1.27, 36.08], [-15.37, -3.8, 7.47], [-13.17, -2.53, 9.18], [-15.37, -1.26, 11.24], [-15.38, -3.8, 13.28], [-13.18, -2.54, 15.0], [-15.38, -1.27, 18.01], [-13.18, -0.0, 19.73], [-13.18, -2.54, 21.77], [-15.38, -1.27, 23.8], [-13.18, -0.0, 25.52], [-13.18, -2.54, 28.54], [-0.0, 2.54, 30.26], [-0.0, 7.6, 32.29], [-13.17, -2.54, 34.34], [-0.0, 2.53, 36.03], [-2.19, 3.81, 7.47], [-15.37, 1.27, 9.18], [-2.19, 6.34, 11.24], [-2.2, 3.8, 13.28], [-0.0, 5.07, 15.0], [-2.2, 6.34, 18.01], [-0.0, 7.61, 19.73], [-0.0, 5.07, 21.77], [-2.2, 6.34, 23.8], [-0.0, 7.61, 25.52], [-15.38, 1.27, 28.54], [-2.2, 6.34, 30.26], [-2.2, 3.81, 32.31], [-0.02, 5.08, 34.34], [-2.2, 6.35, 36.07], [-0.65, 0.45, 56.53], [-14.1, 2.35, 56.46], [-14.09, 2.36, 53.68], [-12.17, 4.26, 53.71], [-12.18, 0.45, 50.84], [-14.1, 2.35, 50.84], [-14.1, 2.35, 48.0], [-0.65, 4.25, 48.0], [-12.18, 0.45, 45.17], [-14.1, 2.35, 45.17], [-14.1, 2.36, 42.32], [-12.18, 0.45, 42.34], [-12.17, 0.46, 39.42], [-14.1, 2.36, 39.58], [-0.65, 4.25, 56.53], [-14.1, -1.46, 56.46], [-14.09, -1.45, 53.68], [-12.17, 0.45, 53.71], [-12.18, 4.25, 50.84], [-14.1, -1.46, 50.84], [-14.1, -1.46, 48.0], [-0.65, 0.45, 48.0], [-12.18, 4.25, 45.17], [-14.1, -1.46, 45.17], [-14.1, -1.45, 42.3], [-12.17, 4.26, 42.34], [-12.16, 4.27, 39.43], [-14.09, -1.45, 39.55], [-4.49, 0.45, 56.53], [-2.57, 6.15, 56.46], [-2.56, 6.16, 53.68], [-0.64, 0.45, 53.71], [-0.65, 4.25, 50.84], [-2.57, 6.15, 50.84], [-2.57, 6.15, 48.0], [-4.49, 4.25, 48.0], [-0.65, 4.25, 45.17], [-2.57, 6.15, 45.17], [-2.56, 6.17, 42.31], [-0.64, 4.25, 42.34], [-0.64, 4.26, 39.45], [-2.57, 6.16, 39.58], [-4.49, 4.25, 56.53], [-2.57, 2.35, 56.46], [-2.56, 2.36, 53.68], [-0.64, 4.26, 53.71], [-0.65, 0.45, 50.84], [-2.57, 2.35, 50.84], [-2.57, 2.35, 48.0], [-4.49, 0.45, 48.0], [-0.65, 0.45, 45.17], [-2.57, 2.35, 45.17], [-2.56, 2.35, 42.32], [-0.64, 0.46, 42.33], [-0.63, 0.45, 39.4], [-2.56, 2.35, 39.57], [-8.34, 0.45, 56.53], [-6.41, -1.46, 56.46], [-6.41, -1.45, 53.68], [-4.49, 0.45, 53.71], [-4.49, 4.25, 50.84], [-6.41, -1.46, 50.84], [-6.41, -1.46, 48.0], [-8.34, 4.25, 48.0], [-4.49, 4.25, 45.17], [-6.41, -1.46, 45.17], [-6.4, -1.44, 42.34], [-4.49, 4.26, 42.35], [-4.49, 4.25, 39.48], [-6.4, -1.45, 39.61], [-8.34, 4.25, 56.53], [-6.41, 2.35, 56.46], [-6.41, 2.36, 53.68], [-4.49, 4.26, 53.71], [-4.49, 0.45, 50.84], [-6.41, 2.35, 50.84], [-6.41, 2.35, 48.0], [-8.34, 0.45, 48.0], [-4.49, 0.45, 45.17], [-6.41, 2.35, 45.17], [-6.41, 2.35, 42.3], [-4.48, 0.46, 42.34], [-4.49, 0.45, 39.37], [-6.41, 2.35, 39.55], [-12.18, 0.45, 56.53], [-10.26, -1.46, 56.46], [-10.25, -1.45, 53.68], [-8.33, 0.45, 53.71], [-8.34, 4.25, 50.84], [-10.26, -1.46, 50.84], [-10.26, -1.46, 48.0], [-12.18, 4.25, 48.0], [-8.34, 4.25, 45.17], [-10.26, -1.46, 45.17], [-10.25, -1.44, 42.32], [-8.33, 4.26, 42.34], [-8.32, 4.26, 39.46], [-10.24, -1.45, 39.58], [-12.18, 4.25, 56.53], [-10.26, 2.35, 56.46], [-10.25, 2.36, 53.68], [-8.33, 4.26, 53.71], [-8.34, 0.45, 50.84], [-10.26, 2.35, 50.84], [-10.26, 2.35, 48.0], [-12.18, 0.45, 48.0], [-8.34, 0.45, 45.17], [-10.26, 2.35, 45.17], [-10.25, 2.36, 42.31], [-8.33, 0.46, 42.33], [-8.33, 0.45, 39.41], [-10.25, 2.36, 39.56]], "relaxed_positions_A": [[-13.17, 0.0, 7.47], [-10.98, 1.27, 9.18], [-13.18, 2.54, 11.24], [-13.18, 0.0, 13.28], [-10.98, 1.27, 15.0], [-13.18, 2.54, 18.01], [-10.98, 3.8, 19.73], [-10.98, 1.27, 21.77], [-13.18, 2.54, 23.8], [-10.98, 3.8, 25.52], [-10.98, 1.27, 28.54], [-13.18, 2.54, 30.26], [-13.18, -0.01, 32.3], [-11.0, 1.25, 34.35], [-13.19, 2.51, 36.06], [-8.78, 0.0, 7.47], [-6.58, 1.27, 9.18], [-8.78, 2.54, 11.24], [-8.79, 0.0, 13.28], [-6.59, 1.27, 15.0], [-8.79, 2.54, 18.01], [-6.59, 3.8, 19.73], [-6.59, 1.27, 21.77], [-8.79, 2.54, 23.8], [-6.59, 3.8, 25.52], [-6.59, 1.27, 28.54], [-8.79, 2.54, 30.26], [-8.79, -0.01, 32.3], [-6.6, 1.25, 34.35], [-8.8, 2.51, 36.04], [-10.98, 3.81, 7.47], [-8.78, 5.08, 9.18], [-10.98, -1.26, 11.24], [-10.98, 3.8, 13.28], [-8.79, 5.07, 15.0], [-10.98, -1.27, 18.01], [-8.79, 0.0, 19.73], [-8.79, 5.07, 21.77], [-10.98, -1.27, 23.8], [-8.79, 0.0, 25.52], [-8.79, 5.07, 28.54], [-10.98, -1.27, 30.26], [-10.98, 3.79, 32.31], [-8.77, 5.07, 34.34], [-10.97, -1.29, 36.07], [-4.39, 0.0, 7.47], [-2.19, 1.27, 9.18], [-4.39, 2.54, 11.24], [-4.39, 0.0, 13.28], [-2.2, 1.27, 15.0], [-4.39, 2.54, 18.01], [-2.2, 3.8, 19.73], [-2.2, 1.27, 21.77], [-4.39, 2.54, 23.8], [-2.2, 3.8, 25.52], [-2.2, 1.27, 28.54], [-4.39, 2.54, 30.26], [-4.39, -0.01, 32.3], [-2.19, 1.25, 34.35], [-4.39, 2.51, 36.04], [-6.58, 3.81, 7.47], [-4.39, 5.08, 9.18], [-6.59, -1.26, 11.24], [-6.59, 3.8, 13.28], [-4.39, 5.07, 15.0], [-6.59, -1.27, 18.01], [-4.39, 0.0, 19.73], [-4.39, 5.07, 21.77], [-6.59, -1.27, 23.8], [-4.39, 0.0, 25.52], [-4.39, 5.07, 28.54], [-6.59, -1.27, 30.26], [-6.59, 3.79, 32.31], [-4.4, 5.07, 34.34], [-6.59, -1.29, 36.08], [-15.37, -3.8, 7.47], [-13.17, -2.53, 9.18], [-15.37, -1.26, 11.24], [-15.38, -3.8, 13.28], [-13.18, -2.54, 15.0], [-15.38, -1.27, 18.01], [-13.18, 0.0, 19.73], [-13.18, -2.54, 21.77], [-15.38, -1.27, 23.8], [-13.18, 0.0, 25.52], [-13.18, -2.54, 28.54], [0.0, 2.54, 30.26], [0.0, 7.6, 32.3], [-13.16, -2.55, 34.35], [0.01, 2.51, 36.05], [-2.19, 3.81, 7.47], [-15.37, 1.27, 9.18], [-2.19, 6.34, 11.24], [-2.2, 3.8, 13.28], [0.0, 5.07, 15.0], [-2.2, 6.34, 18.01], [0.0, 7.61, 19.73], [0.0, 5.07, 21.77], [-2.2, 6.34, 23.8], [0.0, 7.61, 25.52], [-15.38, 1.27, 28.54], [-2.2, 6.34, 30.26], [-2.2, 3.79, 32.31], [-0.02, 5.06, 34.34], [-2.2, 6.32, 36.08], [-0.64, 0.46, 56.47], [-14.1, 2.36, 56.4], [-14.09, 2.37, 53.61], [-12.17, 4.27, 53.65], [-12.17, 0.46, 50.78], [-14.1, 2.36, 50.78], [-14.1, 2.36, 47.94], [-0.64, 4.26, 47.94], [-12.17, 0.46, 45.1], [-14.1, 2.36, 45.1], [-14.09, 2.37, 42.28], [-12.17, 0.46, 42.26], [-12.17, 0.47, 39.43], [-14.1, 2.37, 39.51], [-0.64, 4.27, 56.47], [-14.1, -1.44, 56.4], [-14.09, -1.44, 53.61], [-12.17, 0.47, 53.65], [-12.17, 4.26, 50.78], [-14.1, -1.44, 50.78], [-14.1, -1.44, 47.94], [-0.64, 0.46, 47.94], [-12.17, 4.26, 45.1], [-14.1, -1.44, 45.1], [-14.09, -1.44, 42.27], [-12.17, 4.27, 42.26], [-12.17, 4.28, 39.44], [-14.09, -1.43, 39.49], [-4.49, 0.46, 56.47], [-2.56, 6.17, 56.4], [-2.56, 6.17, 53.61], [-0.64, 0.47, 53.65], [-0.64, 4.26, 50.78], [-2.56, 6.17, 50.78], [-2.56, 6.17, 47.94], [-4.49, 4.26, 47.94], [-0.64, 4.26, 45.1], [-2.56, 6.17, 45.1], [-2.56, 6.17, 42.28], [-0.64, 4.27, 42.27], [-0.64, 4.28, 39.45], [-2.56, 6.18, 39.52], [-4.49, 4.27, 56.47], [-2.56, 2.36, 56.4], [-2.56, 2.37, 53.61], [-0.64, 4.27, 53.65], [-0.64, 0.46, 50.78], [-2.56, 2.36, 50.78], [-2.56, 2.36, 47.94], [-4.49, 0.46, 47.94], [-0.64, 0.46, 45.1], [-2.56, 2.36, 45.1], [-2.56, 2.36, 42.28], [-0.64, 0.46, 42.26], [-0.64, 0.47, 39.42], [-2.56, 2.37, 39.49], [-8.33, 0.46, 56.47], [-6.41, -1.44, 56.4], [-6.4, -1.44, 53.61], [-4.48, 0.47, 53.65], [-4.49, 4.26, 50.78], [-6.41, -1.44, 50.78], [-6.41, -1.44, 47.94], [-8.33, 4.26, 47.94], [-4.49, 4.26, 45.1], [-6.41, -1.44, 45.1], [-6.41, -1.44, 42.29], [-4.48, 4.27, 42.27], [-4.48, 4.28, 39.46], [-6.4, -1.43, 39.53], [-8.33, 4.27, 56.47], [-6.41, 2.36, 56.4], [-6.4, 2.37, 53.61], [-4.48, 4.27, 53.65], [-4.49, 0.46, 50.78], [-6.41, 2.36, 50.78], [-6.41, 2.36, 47.94], [-8.33, 0.46, 47.94], [-4.49, 0.46, 45.1], [-6.41, 2.36, 45.1], [-6.41, 2.36, 42.27], [-4.48, 0.46, 42.25], [-4.48, 0.47, 39.41], [-6.41, 2.37, 39.48], [-12.17, 0.46, 56.47], [-10.25, -1.44, 56.4], [-10.24, -1.44, 53.61], [-8.32, 0.47, 53.65], [-8.33, 4.26, 50.78], [-10.25, -1.44, 50.78], [-10.25, -1.44, 47.94], [-12.17, 4.26, 47.94], [-8.33, 4.26, 45.1], [-10.25, -1.44, 45.1], [-10.25, -1.44, 42.28], [-8.33, 4.27, 42.27], [-8.32, 4.28, 39.45], [-10.25, -1.43, 39.51], [-12.17, 4.27, 56.47], [-10.25, 2.36, 56.4], [-10.24, 2.37, 53.61], [-8.32, 4.27, 53.65], [-8.33, 0.46, 50.78], [-10.25, 2.36, 50.78], [-10.25, 2.36, 47.94], [-12.17, 0.46, 47.94], [-8.33, 0.46, 45.1], [-10.25, 2.36, 45.1], [-10.25, 2.36, 42.28], [-8.33, 0.46, 42.26], [-8.33, 0.47, 39.42], [-10.25, 2.37, 39.49]], "largest_force_eV_per_A": 0.047}, "notes_on_the_results": {"warnings": ["Spin–orbit coupling may close or invert Bi₂Te₃'s gap, so its edges may be out by a few tenths of an eV.", "The comparison with measurements had no search of the whole zone, and took every spin–orbit shift from r²SCAN, so it doesn't test how the edges of Bi₂Te₃ are found here."]}, "run_times": ["structure search with the learned potential PET-MAD and D3 (217 atoms): 163 s on 16 vCPUs (Intel Xeon).", "r²SCAN+rVV10 potentials and edges of a bulk crystal in our DFT code, 2 runs (2 to 5 atoms): 7 s each on 16 vCPUs (AMD EPYC).", "HSE06 band edges of a bulk crystal in our DFT code, 2 runs (2 to 5 atoms): 4 to 10 s each on 16 vCPUs (AMD EPYC).", "r²SCAN+rVV10 relaxation of a slab in our DFT code, 3 runs (105 to 217 atoms): 81 to 3,065 s each on 16 vCPUs (Intel Xeon).", "r²SCAN+rVV10 single point of a slab in our DFT code (217 atoms): 395 s on 60 vCPUs (Intel Xeon).", "r²SCAN+rVV10 single point of a slab in our DFT code, 2 runs (105 to 112 atoms): 77 to 153 s each on 16 vCPUs (Intel Xeon).", "HSE06 band edges of Bi₂Te₃, at listed points and over the zone, in our DFT code (5 atoms): 14 s on 16 vCPUs (AMD EPYC).", "HSE06 band edges of Bi₂Te₃ over the zone, without and with spin–orbit coupling, each started from r²SCAN, in our DFT code (5 atoms): 174 s on 16 vCPUs (Intel Xeon).", "HSE06 band edges of RbF, at listed points and over the zone, in our DFT code (2 atoms): 8 s on 16 vCPUs (AMD EPYC)."]}